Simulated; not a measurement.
{"material": "Pca2₁ ZrO₂(110) on F-43m AlSb(110)", "family": "junctions of semiconductors and insulators", "design": {"substrate": "AlSb", "film": "ZrO2 Pca2_1", "fit": 1}, "method": "One abrupt interface between two stoichiometric slabs in vacuum, at 0 K, with the film strained to the substrate. Indices are on the axes of each space group's standard setting. Each crystal was relaxed beforehand in r²SCAN+rVV10 in VASP. The learned potential PET-MAD ranked its faces and endings, and with D3 chose the arrangement, and but for magnetic metals and some other magnets set the film's thinning and inner displacements and each slab's far face, which DFT holds as they are. r²SCAN+rVV10 in our DFT code (PAW, 480 eV, dipole correction) relaxed up to 6 Å on each side of the interface, and the same atoms of each slab alone, for up to three pairs of endings. The values are those of the pair with the highest work of separation less the cost of its two cuts, which is the potential's less what the bare slabs gain in DFT. Band edges are those of the unstrained bulk crystals in HSE06, plus any spin–orbit shift from r²SCAN in VASP, lined up by the atoms' potentials in each slab's middle, and followed to the interface along any field there.", "check_against_measurements": {"summary": "The valence offsets were compared with published measurements on 103 pairs, whatever face was measured, and the conduction offsets on 40, many of them derived from measured gaps. They were 0.91 and 0.93 eV off (root mean square). Half of the valence offsets were within 0.38 eV, but 19 missed by over 1 eV, and the worst by 3.9 eV. Sorted afterwards, those with a face that is said to be made neutral by a partly filled plane, or with a warning of a field, did no better than predicting no change, and those with a gap of over 6 eV were about 1.2 eV off. The work and the dipole are unchecked. About a fifth of the library was added after this comparison: most of its magnets, ordered alloys and semimetals, every crystal of over 24 atoms, and those with Pr, Nd or a noble gas.", "properties": {"valence offset": {"bar": "missed, with a mean error in a change of 0.92 eV, against a bar of 0.35 and 1.76 for predicting no change", "least_change_taken_as_resolved": "0.95 eV"}, "conduction offset": {"bar": "missed, with a mean error in a change of 0.70 eV, against a bar of 0.35 and 1.42 for predicting no change", "least_change_taken_as_resolved": "0.95 eV"}}}, "known_limit": "Our DFT code often warns that a k-mesh, which is shifted off Γ, lacks the crystal's symmetry. For 107 bulk crystals with that warning, the HSE06 gaps were within 0.1 eV of VASP's. Its effect on the slabs is untested.", "warnings": ["Nothing tests how far the two crystals would react in time, or whether this interface could be grown. Other faces, endings or oxygen contents can give very different values."], "caution": "Some of these results are doubtful; see the notes after them.", "substrate": {"formula": "AlSb", "space_group": "F-43m", "lattice_lengths_A": [6.165, 6.165, 6.165], "face": "(110)", "cells_in_the_ending": 1, "outer_planes_before_relaxing": "AlSb, AlSb at 2.2 Å", "on_the_relaxed_bare_face": "each element's outermost atom lies at a depth of 0.0 Å for Sb and 0.8 Å for Al", "hse06_gap_eV": 1.55, "r2scan_rvv10_gap_without_spin_orbit_coupling_eV": 1.45, "spin_orbit_coupling_included": true, "bare_ionisation_energy_eV": 5.07, "bare_electron_affinity_eV": 3.51}, "film": {"formula": "ZrO2", "space_group": "Pca2_1", "lattice_lengths_A": [5.272, 5.064, 5.085], "face": "(110)", "cells_in_the_ending": 1, "outer_planes_before_relaxing": "ZrO₃, Zr at 0.4 Å, O at 0.9 Å, O at 1.3 Å", "on_the_relaxed_bare_face": "each element's outermost atom lies at a depth of 0.0 Å for O and 0.5 Å for Zr", "note": "The lattice lengths are the unstrained crystal's, and the bare levels the strained film's.", "hse06_gap_eV": 5.5, "r2scan_rvv10_gap_without_spin_orbit_coupling_eV": 4.39, "spin_orbit_coupling_included": true, "bare_ionisation_energy_eV": 7.15, "bare_electron_affinity_eV": 1.65}, "fit": "2 cells of ZrO₂(110) on 3 of AlSb(110), with [1-10] along [1-1-2], in 80.6 Å² and 186 atoms; the film is strained by +5.0% and +3.3% in the plane and −2.4% along its normal", "values": {"valence_offset_eV": -3.95, "conduction_offset_eV": -0.0, "work_of_separation_J_per_m2": 1.12, "shortest_distance_across_A": 1.77, "interface_dipole_eV": -1.87, "alignment": "between types I and II, as the two conduction edges are nearly level"}, "standard_errors": {}, "definitions": {"valence_offset_eV": "The film's valence edge less the substrate's.", "conduction_offset_eV": "The film's conduction edge less the substrate's.", "work_of_separation_J_per_m2": "The energy to part the interface into two relaxed slabs, with the film still strained.", "shortest_distance_across_A": "The shortest distance between an atom of the substrate and one of the film.", "interface_dipole_eV": "How far joining raises the film's levels against the substrate's, from where a common vacuum level puts them."}, "search": ["the learned potential PET-MAD, with D3's dispersion, relaxed 64 placings of 2 pairs of endings, and has a work of separation of 1.22 J/m² for this one", "AlSb ends, before relaxing and in one cell of its face, in AlSb, AlSb at 2.2 Å", "ZrO₂ ends, before relaxing and in one cell of its face, in ZrO₃, Zr at 0.4 Å, O at 0.9 Å, O at 1.3 Å"], "other_endings": ["in the same DFT with ZrO₂ ending in O, Zr₂O at 0.6 Å, O₂ at 0.9 Å, ZrO₃ at 2.4 Å, which ranks 0.17 J/m² behind: valence offset −3.96 eV, conduction offset −0.01 eV, dipole −1.30 eV and work of separation 1.07 J/m², with a bare ionisation energy of 7.73 eV for ZrO₂ and O–Al nearest across (its joined cell's furthest atom, of O, moved 1.67 Å; less sure, for a rearranged joined cell and the start of a reaction or of mixing)"], "bonding": "shortest distance across 1.77 Å (O–Al, the film's atom first); contacts within 1.17 times their covalent radii and 0.7 Å of both atoms' shortest: O–Al 3.7 per nm² at 1.77–1.81 Å, Zr–Sb 3.7 per nm² at 2.93–3.01 Å", "structure": {"cell_A": [[4.359, 6.165, 0.0], [-8.719, 6.165, 0.0], [0.0, 0.0, 53.76]], "symbols": "Al Sb Al Sb Al Sb Al Sb Al Sb Al Sb Al Sb Al Sb Al Sb Al Sb Al Sb Al Sb Al Sb Al Sb Al Sb Al Sb Al Sb Al Sb Al Sb Al Sb Al Sb Al Sb Al Sb Al Sb Al Sb Al Sb Al Sb Al Sb Al Sb Al Sb Al Sb Al Sb Al Sb O O O Zr Zr O O Zr Zr O O O O O O Zr Zr O O Zr Zr O O O O O O Zr Zr O O Zr Zr O O O O O O Zr Zr O O Zr Zr O O O O O O Zr Zr O O Zr Zr O O O O O O Zr Zr O O Zr Zr O O O O O O Zr Zr O O Zr Zr O O O O O O Zr Zr O O Zr Zr O O O O O O Zr Zr O O Zr Zr O O O O O O Zr Zr O O Zr Zr O O O", "substrate_atoms": 66, "positions_from_the_learned_potential_A": [[-4.37, 6.65, 7.43], [-2.18, 7.9, 6.62], [-2.18, 9.22, 8.95], [-4.36, 10.77, 9.08], [-4.36, 6.19, 11.24], [-2.18, 7.74, 11.2], [-2.18, 9.25, 13.4], [-4.36, 10.79, 13.4], [-4.36, 6.17, 15.58], [-2.18, 7.71, 15.58], [-2.18, 9.25, 17.76], [-4.36, 10.79, 17.76], [-4.36, 6.17, 19.94], [-2.18, 7.71, 19.94], [-2.18, 9.25, 22.12], [-4.36, 10.79, 22.12], [-4.41, 6.17, 24.3], [-2.21, 7.68, 24.3], [-2.36, 9.18, 26.52], [-4.32, 10.99, 26.78], [-4.38, 5.79, 28.75], [-2.21, 7.23, 28.36], [-0.01, 0.49, 7.43], [-6.54, 7.9, 6.62], [-6.54, 9.22, 8.95], [0.0, 4.61, 9.08], [-0.0, 0.02, 11.24], [-6.54, 7.74, 11.2], [-6.54, 9.25, 13.4], [0.0, 4.62, 13.4], [0.0, 0.0, 15.58], [-6.54, 7.71, 15.58], [-6.54, 9.25, 17.76], [0.0, 4.62, 17.76], [-8.72, 6.17, 19.94], [-6.54, 7.71, 19.94], [2.18, 3.08, 22.12], [0.0, 4.62, 22.12], [-4.31, 12.23, 24.41], [-6.55, 7.7, 24.24], [-6.31, 9.31, 26.33], [0.1, 4.51, 26.47], [-0.06, 1.43, 28.9], [-6.18, 7.81, 28.49], [-0.01, 6.65, 7.43], [-2.18, 1.73, 6.62], [-2.18, 3.06, 8.95], [-4.36, 4.61, 9.08], [-0.0, 6.19, 11.24], [-2.18, 1.57, 11.2], [-2.18, 3.08, 13.4], [-4.36, 4.62, 13.4], [0.0, 6.17, 15.58], [-2.18, 1.54, 15.58], [-2.18, 3.08, 17.76], [-4.36, 4.62, 17.76], [0.0, 6.17, 19.94], [-2.18, 1.54, 19.94], [-2.18, 3.08, 22.12], [-4.36, 4.62, 22.12], [0.0, 6.16, 24.34], [2.23, 7.64, 24.22], [-2.24, 3.22, 26.19], [-4.52, 4.54, 26.4], [0.23, 6.1, 28.61], [-2.54, 1.97, 28.43], [-0.15, 1.21, 47.13], [-4.27, 9.64, 47.14], [-6.64, 5.59, 46.84], [-0.2, 3.18, 46.64], [2.01, 6.61, 46.63], [1.62, 4.27, 46.62], [-5.83, 7.72, 45.81], [-7.74, 6.51, 45.4], [-5.45, 9.71, 45.47], [3.3, 5.83, 45.14], [0.28, 2.4, 44.91], [-3.33, 10.32, 44.92], [2.06, 4.06, 43.63], [-6.73, 6.47, 43.6], [-4.58, 8.49, 43.36], [1.97, 6.2, 43.28], [-0.19, 3.32, 43.13], [-0.71, 1.11, 42.76], [-3.79, 10.65, 42.23], [-5.63, 9.44, 41.79], [-7.72, 6.42, 41.68], [1.03, 2.62, 41.58], [2.26, 5.3, 41.41], [-5.63, 7.08, 41.39], [-0.24, 0.84, 40.03], [-4.65, 9.4, 40.01], [-6.9, 5.29, 39.85], [-0.31, 3.02, 39.75], [1.9, 6.21, 39.63], [1.37, 4.07, 39.19], [-6.05, 7.45, 38.67], [-7.9, 6.23, 38.23], [-5.63, 9.38, 38.11], [3.12, 5.58, 38.02], [-0.01, 2.09, 37.85], [-3.54, 10.04, 37.83], [1.85, 3.8, 36.47], [-6.91, 6.2, 36.45], [-4.81, 8.25, 36.28], [1.78, 5.98, 36.19], [-0.36, 3.01, 36.07], [-0.9, 0.86, 35.63], [-4.02, 10.38, 35.13], [-5.85, 9.17, 34.7], [-7.9, 6.13, 34.64], [0.86, 2.34, 34.48], [2.04, 5.01, 34.19], [-5.81, 6.79, 34.28], [-0.27, 0.47, 32.94], [-4.8, 8.91, 32.94], [-2.61, 11.04, 32.89], [-0.57, 2.54, 32.54], [1.49, 5.73, 32.36], [1.16, 3.51, 32.0], [-6.23, 6.94, 31.46], [-8.09, 5.73, 31.33], [-5.73, 9.14, 31.16], [2.97, 5.06, 31.1], [-0.11, 1.4, 30.64], [-3.67, 9.82, 30.81], [-4.5, 4.29, 47.13], [0.09, 6.56, 47.14], [-2.28, 2.5, 46.84], [-4.56, 6.26, 46.64], [-2.35, 9.7, 46.63], [-2.73, 7.35, 46.62], [-1.48, 4.64, 45.81], [-3.38, 3.42, 45.4], [-1.09, 6.62, 45.47], [-1.06, 8.91, 45.14], [-4.08, 5.48, 44.91], [1.03, 7.23, 44.92], [-2.3, 7.14, 43.63], [-2.37, 3.38, 43.6], [-0.22, 5.41, 43.36], [-2.39, 9.28, 43.28], [-4.55, 6.4, 43.13], [-5.07, 4.19, 42.76], [0.57, 7.57, 42.23], [-1.27, 6.35, 41.79], [-3.36, 3.34, 41.68], [-3.33, 5.71, 41.58], [-2.1, 8.38, 41.41], [-1.27, 4.0, 41.39], [-4.6, 3.92, 40.03], [-0.29, 6.32, 40.01], [-2.54, 2.21, 39.85], [-4.67, 6.1, 39.75], [-2.46, 9.29, 39.63], [-2.99, 7.15, 39.19], [-1.69, 4.36, 38.67], [-3.54, 3.15, 38.23], [-1.27, 6.3, 38.11], [-1.24, 8.67, 38.02], [-4.37, 5.17, 37.85], [0.82, 6.95, 37.83], [-2.51, 6.88, 36.47], [-2.55, 3.11, 36.45], [-0.45, 5.16, 36.28], [-2.58, 9.06, 36.19], [-4.72, 6.09, 36.07], [-5.26, 3.94, 35.63], [0.43, 7.31, 35.02], [-1.45, 6.17, 34.7], [-3.57, 3.11, 34.61], [-3.46, 5.48, 34.5], [-2.16, 8.14, 34.26], [-1.53, 3.48, 34.16], [-4.53, 3.82, 32.8], [-0.57, 5.87, 32.85], [1.69, 7.81, 32.3], [-4.94, 5.9, 32.66], [-2.58, 8.94, 32.4], [-3.24, 6.88, 32.04], [-1.8, 3.93, 31.37], [-3.67, 3.02, 31.04], [-1.65, 5.98, 31.04], [-1.1, 8.14, 31.25], [-4.24, 4.9, 30.31], [0.29, 5.76, 30.36]], "relaxed_positions_A": [[-4.37, 6.65, 7.43], [-2.18, 7.9, 6.62], [-2.18, 9.22, 8.95], [-4.36, 10.77, 9.08], [-4.36, 6.19, 11.24], [-2.18, 7.74, 11.2], [-2.18, 9.25, 13.4], [-4.36, 10.79, 13.4], [-4.36, 6.17, 15.58], [-2.18, 7.71, 15.58], [-2.18, 9.25, 17.76], [-4.36, 10.79, 17.76], [-4.36, 6.17, 19.94], [-2.18, 7.71, 19.94], [-2.18, 9.25, 22.12], [-4.36, 10.79, 22.12], [-4.41, 6.17, 24.28], [-2.23, 7.69, 24.3], [-2.35, 9.2, 26.5], [-4.33, 11.04, 26.8], [-4.35, 5.79, 28.75], [-2.22, 7.31, 28.44], [-0.01, 0.49, 7.43], [-6.54, 7.9, 6.62], [-6.54, 9.22, 8.95], [0.0, 4.61, 9.08], [-0.0, 0.02, 11.24], [-6.54, 7.74, 11.2], [-6.54, 9.25, 13.4], [0.0, 4.62, 13.4], [0.0, 0.0, 15.58], [-6.54, 7.71, 15.58], [-6.54, 9.25, 17.76], [0.0, 4.62, 17.76], [-8.72, 6.17, 19.94], [-6.54, 7.71, 19.94], [2.18, 3.08, 22.12], [0.0, 4.62, 22.12], [-4.32, 12.28, 24.39], [-6.54, 7.72, 24.25], [-6.33, 9.33, 26.33], [0.09, 4.51, 26.46], [-0.07, 1.26, 28.83], [-6.19, 7.8, 28.5], [-0.01, 6.65, 7.43], [-2.18, 1.73, 6.62], [-2.18, 3.06, 8.95], [-4.36, 4.61, 9.08], [-0.0, 6.19, 11.24], [-2.18, 1.57, 11.2], [-2.18, 3.08, 13.4], [-4.36, 4.62, 13.4], [0.0, 6.17, 15.58], [-2.18, 1.54, 15.58], [-2.18, 3.08, 17.76], [-4.36, 4.62, 17.76], [0.0, 6.17, 19.94], [-2.18, 1.54, 19.94], [-2.18, 3.08, 22.12], [-4.36, 4.62, 22.12], [-0.01, 6.16, 24.33], [2.21, 7.65, 24.23], [-2.26, 3.23, 26.19], [-4.53, 4.56, 26.4], [0.22, 6.08, 28.6], [-2.53, 1.96, 28.43], [-0.11, 1.19, 47.12], [-4.24, 9.62, 47.14], [-6.6, 5.57, 46.84], [-0.17, 3.16, 46.63], [2.04, 6.59, 46.63], [1.66, 4.24, 46.61], [-5.8, 7.7, 45.81], [-7.71, 6.48, 45.4], [-5.41, 9.68, 45.47], [3.33, 5.8, 45.14], [0.31, 2.37, 44.91], [-3.29, 10.3, 44.92], [2.09, 4.04, 43.63], [-6.7, 6.45, 43.6], [-4.55, 8.47, 43.36], [2.0, 6.18, 43.28], [-0.16, 3.3, 43.13], [-0.68, 1.08, 42.76], [-3.75, 10.63, 42.23], [-5.59, 9.41, 41.79], [-7.68, 6.4, 41.67], [1.07, 2.6, 41.58], [2.29, 5.28, 41.41], [-5.6, 7.06, 41.39], [-0.21, 0.82, 40.03], [-4.61, 9.38, 40.01], [-6.87, 5.27, 39.84], [-0.28, 3.0, 39.75], [1.94, 6.19, 39.63], [1.4, 4.05, 39.19], [-6.02, 7.43, 38.67], [-7.86, 6.21, 38.22], [-5.59, 9.36, 38.11], [3.16, 5.56, 38.01], [0.02, 2.07, 37.85], [-3.51, 10.02, 37.82], [1.88, 3.78, 36.47], [-6.88, 6.18, 36.44], [-4.77, 8.23, 36.28], [1.81, 5.96, 36.18], [-0.33, 2.98, 36.07], [-0.87, 0.84, 35.62], [-3.99, 10.37, 35.15], [-5.82, 9.16, 34.68], [-7.85, 6.12, 34.62], [0.93, 2.29, 34.54], [2.05, 4.99, 34.19], [-5.76, 6.74, 34.29], [-0.22, 0.48, 32.94], [-4.78, 8.86, 32.94], [-2.6, 11.02, 32.91], [-0.58, 2.51, 32.45], [1.46, 5.7, 32.33], [1.18, 3.46, 32.0], [-6.21, 6.91, 31.46], [-8.07, 5.71, 31.33], [-5.71, 9.14, 31.13], [2.98, 5.04, 31.12], [-0.12, 1.33, 30.59], [-3.65, 9.8, 30.83], [-4.47, 4.27, 47.12], [0.12, 6.53, 47.14], [-2.24, 2.48, 46.84], [-4.53, 6.24, 46.63], [-2.32, 9.68, 46.63], [-2.7, 7.33, 46.61], [-1.44, 4.62, 45.81], [-3.35, 3.4, 45.4], [-1.05, 6.6, 45.47], [-1.03, 8.89, 45.14], [-4.05, 5.46, 44.91], [1.07, 7.21, 44.92], [-2.27, 7.12, 43.63], [-2.34, 3.36, 43.6], [-0.19, 5.38, 43.36], [-2.36, 9.26, 43.28], [-4.52, 6.38, 43.13], [-5.04, 4.17, 42.76], [0.61, 7.55, 42.23], [-1.24, 6.33, 41.79], [-3.32, 3.32, 41.67], [-3.29, 5.69, 41.58], [-2.07, 8.36, 41.41], [-1.24, 3.97, 41.39], [-4.57, 3.9, 40.03], [-0.25, 6.3, 40.01], [-2.51, 2.18, 39.84], [-4.64, 6.08, 39.75], [-2.42, 9.27, 39.63], [-2.96, 7.13, 39.19], [-1.66, 4.34, 38.67], [-3.5, 3.13, 38.22], [-1.23, 6.28, 38.11], [-1.2, 8.64, 38.01], [-4.33, 5.15, 37.85], [0.85, 6.93, 37.82], [-2.48, 6.86, 36.47], [-2.52, 3.09, 36.44], [-0.41, 5.14, 36.28], [-2.55, 9.04, 36.18], [-4.69, 6.07, 36.07], [-5.23, 3.92, 35.62], [0.46, 7.29, 35.03], [-1.42, 6.16, 34.67], [-3.53, 3.09, 34.57], [-3.4, 5.42, 34.54], [-2.14, 8.13, 34.29], [-1.48, 3.41, 34.15], [-4.51, 3.82, 32.81], [-0.58, 5.84, 32.85], [1.68, 7.78, 32.3], [-4.91, 5.88, 32.63], [-2.57, 8.92, 32.41], [-3.2, 6.85, 32.1], [-1.8, 3.88, 31.35], [-3.67, 3.0, 31.02], [-1.67, 5.97, 30.99], [-1.07, 8.11, 31.32], [-4.19, 4.92, 30.33], [0.29, 5.74, 30.36]], "largest_force_eV_per_A": 0.046}, "notes_on_the_results": {"warnings": ["In the slab of ZrO₂, the elements' potentials have shifted from the bulk's by amounts that differ by 0.27 eV, and their mean places its edges.", "The joined cell has rearranged, moving an atom of Al in AlSb by 1.3 Å, and another search could end elsewhere."]}, "run_times": ["structure search with the learned potential PET-MAD and D3 (186 atoms): 536 s on 16 vCPUs (AMD EPYC).", "r²SCAN+rVV10 potentials and edges of a bulk crystal in our DFT code, 2 runs (2 to 12 atoms): 8 s each on 16 vCPUs (AMD EPYC, Intel Xeon).", "HSE06 band edges of a bulk crystal in our DFT code, 2 runs (2 to 12 atoms): 8 to 15 s each on 16 vCPUs (AMD EPYC).", "r²SCAN+rVV10 relaxation of a slab in our DFT code, 5 runs (66 to 186 atoms): 40 to 682 s each on 16 vCPUs (AMD EPYC, Intel Xeon).", "r²SCAN+rVV10 single point of a slab in our DFT code, 5 runs (66 to 186 atoms): 47 to 203 s each on 16 vCPUs (AMD EPYC, Intel Xeon)."]}